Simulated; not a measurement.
{"series": "Vacancies, alone or with a guest, diffusing along the coincidence interface of tetragonal MoSi2(110) with Si-terminated 3C-SiC(111)", "what_changes": "the moving element", "about": "These values are gathered from the members' own records, and the series may have further members that aren't given here. A pair of members is compared in the methods that have both. The methods disagree on it if two put it in opposite orders, each by more than any stated margin, and it's otherwise too close to tell if one is within that margin. Signs are counted likewise. A percentage is null where the mean size is within the margin. Agreement between methods doesn't show that they're right.", "quantities": [{"quantity": "migration barrier in the easiest direction, in eV", "methods_and_checks": ["r²SCAN forms and saddles in the DFT code, from a learned potential's search, with the other methods as single points on those structures, scaled to their own lattices. They're at 0 K, with one defect in a small periodic cell. Each migration barrier counts from the lowest state in its own cell, so an interface that binds the mover can have a higher one than the crystal and still carry more. A migration barrier leaves out the cost of forming the defect. Antisites weren't sought beside a guest, while one of the host's own defects stands for any small group that was found with that atom less or more. Guests weren't tried inside the liner or cap. This sort missed its lab check, of activation energies along wires' interfaces. Differences between liners or caps were off by 0.39 eV, or 128% of their measured size. Real liners and caps are often amorphous, and ours are crystals."], "members": [{"member": "B in place of Si, with one Si vacancy", "note": "For B in place of Si, with one Si vacancy, at the interface: at its highest point in either direction the two sides have sheared by 0.4 Å, which one defect couldn't do to a wide interface, so that barrier may depend on the cell's width. For B in place of Si, with one Si vacancy, at the interface: its highest hop along [-111] moves 3 atoms at once, by 6.9 Å in all, in a cell only 9.0 Å wide, so its barrier may depend on that width.", "r²SCAN": 1.7, "PBEsol": 1.57, "RPBE": 1.5}, {"member": "C in place of Si, with one Si vacancy", "r²SCAN": 1.64, "PBEsol": 2.01, "RPBE": 1.58}, {"member": "Al in place of Si, with one Si vacancy", "r²SCAN": 1.63, "PBEsol": 1.53, "RPBE": 1.46}, {"member": "the Si vacancy", "r²SCAN": 1.08, "PBEsol": 0.94, "RPBE": 0.94}, {"member": "P in place of Si, with one Si vacancy", "r²SCAN": 1.87, "PBEsol": 1.51, "RPBE": 1.62}, {"member": "S in place of Si, with one Si vacancy", "note": "For S in place of Si, with one Si vacancy, at the interface: at its highest point in either direction the two sides have sheared by 0.6 Å, which one defect couldn't do to a wide interface, so that barrier may depend on the cell's width.", "r²SCAN": 2.33, "PBEsol": 2.19, "RPBE": 2.05}, {"member": "Cl in place of Si, with one Si vacancy", "note": "For Cl in place of Si, with one Si vacancy, at the interface: in this narrow cell it can travel through its periodic image, by a closed row of displaced atoms or by leaving a part of itself behind, which is no lone defect's route. Such forms, and the hops whose proposed paths do so, were set aside. ", "r²SCAN": 3.51, "PBEsol": 2.89, "RPBE": 3.12}, {"member": "Cu in place of Si, with one Si vacancy", "r²SCAN": 1.79, "PBEsol": 1.67, "RPBE": 1.57}, {"member": "As in place of Si, with one Si vacancy", "r²SCAN": 1.8, "PBEsol": 1.51, "RPBE": 1.54}, {"member": "the Mo vacancy", "note": "This cell has three times the area of our usual one for this interface, in which a defect can join its own image, so other movers' values in that one aren't strictly comparable.", "r²SCAN": 3.71, "PBEsol": 3.71, "RPBE": 3.39}, {"member": "Sb in place of Si, with one Si vacancy", "r²SCAN": 1.94, "PBEsol": 1.7, "RPBE": 1.71}], "agreement": {"margin": 0.05, "all methods": {"on_each_member's_sign": {"agree": 11, "disagree": 0}, "on_each_pair's_order": {"agree": 40, "disagree": 8, "too_close_to_tell": 7}}, "PBEsol against r²SCAN": {"on_each_member's_sign": {"agree": 11, "disagree": 0}, "on_each_pair's_order": {"agree": 40, "disagree": 8, "too_close_to_tell": 7}, "mean_difference": -0.161, "mean_absolute_difference_as_percent_of_the_mean_size": 10.9, "mean_absolute_difference_in_changes_between_members_as_percent_of_their_mean_size": 30.9}, "RPBE against r²SCAN": {"on_each_member's_sign": {"agree": 11, "disagree": 0}, "on_each_pair's_order": {"agree": 46, "disagree": 1, "too_close_to_tell": 8}, "mean_difference": -0.229, "mean_absolute_difference_as_percent_of_the_mean_size": 11.0, "mean_absolute_difference_in_changes_between_members_as_percent_of_their_mean_size": 12.2}}}, {"quantity": "segregation energy of the lowest state, in eV (negative where it's bound)", "methods_and_checks": ["r²SCAN forms and saddles in the DFT code, from a learned potential's search, with the other methods as single points on those structures, scaled to their own lattices. They're at 0 K, with one defect in a small periodic cell. Each migration barrier counts from the lowest state in its own cell, so an interface that binds the mover can have a higher one than the crystal and still carry more. A migration barrier leaves out the cost of forming the defect. Antisites weren't sought beside a guest, while one of the host's own defects stands for any small group that was found with that atom less or more. Guests weren't tried inside the liner or cap. This sort missed its lab check, of activation energies along wires' interfaces. Differences between liners or caps were off by 0.39 eV, or 128% of their measured size. Real liners and caps are often amorphous, and ours are crystals. The perfect crystal's energy, from which a segregation energy counts, is corrected to a cell of 432 sites, by a method's own change there, or else by that of r²SCAN (or RPBE, for RPBE+D4). In MoSi2 and WSi2 a defect's energy can converge slowly with the cell's size. So a weak binding's sign may differ at a lower coverage. "], "members": [{"member": "B in place of Si, with one Si vacancy", "note": "For B in place of Si, with one Si vacancy, at the interface: at its highest point in either direction the two sides have sheared by 0.4 Å, which one defect couldn't do to a wide interface, so that barrier may depend on the cell's width. For B in place of Si, with one Si vacancy, at the interface: its highest hop along [-111] moves 3 atoms at once, by 6.9 Å in all, in a cell only 9.0 Å wide, so its barrier may depend on that width.", "r²SCAN": -1.23, "PBEsol": -0.69, "RPBE": -0.85}, {"member": "C in place of Si, with one Si vacancy", "r²SCAN": -1.52, "PBEsol": -1.23, "RPBE": -1.22}, {"member": "Al in place of Si, with one Si vacancy", "r²SCAN": -0.85, "PBEsol": -0.64, "RPBE": -0.62}, {"member": "the Si vacancy", "r²SCAN": -0.69, "PBEsol": -0.49, "RPBE": -0.52}, {"member": "P in place of Si, with one Si vacancy", "r²SCAN": -1.04, "PBEsol": -0.66, "RPBE": -0.81}, {"member": "S in place of Si, with one Si vacancy", "note": "For S in place of Si, with one Si vacancy, at the interface: at its highest point in either direction the two sides have sheared by 0.6 Å, which one defect couldn't do to a wide interface, so that barrier may depend on the cell's width.", "r²SCAN": -2.12, "PBEsol": -1.63, "RPBE": -1.8}, {"member": "Cl in place of Si, with one Si vacancy", "note": "For Cl in place of Si, with one Si vacancy, at the interface: in this narrow cell it can travel through its periodic image, by a closed row of displaced atoms or by leaving a part of itself behind, which is no lone defect's route. Such forms, and the hops whose proposed paths do so, were set aside. ", "r²SCAN": -3.28, "PBEsol": -2.73, "RPBE": -2.91}, {"member": "Cu in place of Si, with one Si vacancy", "r²SCAN": -1.65, "PBEsol": -1.32, "RPBE": -1.29}, {"member": "As in place of Si, with one Si vacancy", "r²SCAN": -1.01, "PBEsol": -0.81, "RPBE": -0.86}, {"member": "the Mo vacancy", "note": "This cell has three times the area of our usual one for this interface, in which a defect can join its own image, so other movers' values in that one aren't strictly comparable.", "r²SCAN": -1.65, "PBEsol": -1.34, "RPBE": -1.42}, {"member": "Sb in place of Si, with one Si vacancy", "r²SCAN": -1.22, "PBEsol": -1.03, "RPBE": -1.08}], "agreement": {"margin": 0.05, "all methods": {"on_each_member's_sign": {"agree": 11, "disagree": 0}, "on_each_pair's_order": {"agree": 48, "disagree": 1, "too_close_to_tell": 6}}, "PBEsol against r²SCAN": {"on_each_member's_sign": {"agree": 11, "disagree": 0}, "on_each_pair's_order": {"agree": 48, "disagree": 1, "too_close_to_tell": 6}, "mean_difference": 0.335, "mean_absolute_difference_as_percent_of_the_mean_size": 22.7, "mean_absolute_difference_in_changes_between_members_as_percent_of_their_mean_size": 20.5}, "RPBE against r²SCAN": {"on_each_member's_sign": {"agree": 11, "disagree": 0}, "on_each_pair's_order": {"agree": 50, "disagree": 0, "too_close_to_tell": 5}, "mean_difference": 0.262, "mean_absolute_difference_as_percent_of_the_mean_size": 17.7, "mean_absolute_difference_in_changes_between_members_as_percent_of_their_mean_size": 13.5}}}, {"quantity": "migration barrier in the easiest direction less the perfect crystal's, in eV", "methods_and_checks": ["r²SCAN forms and saddles in the DFT code, from a learned potential's search, with the other methods as single points on those structures, scaled to their own lattices. They're at 0 K, with one defect in a small periodic cell. Each migration barrier counts from the lowest state in its own cell, so an interface that binds the mover can have a higher one than the crystal and still carry more. A migration barrier leaves out the cost of forming the defect. Antisites weren't sought beside a guest, while one of the host's own defects stands for any small group that was found with that atom less or more. Guests weren't tried inside the liner or cap. This sort missed its lab check, of activation energies along wires' interfaces. Differences between liners or caps were off by 0.39 eV, or 128% of their measured size. Real liners and caps are often amorphous, and ours are crystals."], "members": [{"member": "B in place of Si, with one Si vacancy", "note": "For B in place of Si, with one Si vacancy, at the interface: at its highest point in either direction the two sides have sheared by 0.4 Å, which one defect couldn't do to a wide interface, so that barrier may depend on the cell's width. For B in place of Si, with one Si vacancy, at the interface: its highest hop along [-111] moves 3 atoms at once, by 6.9 Å in all, in a cell only 9.0 Å wide, so its barrier may depend on that width.", "r²SCAN": 1.08, "PBEsol": 0.96, "RPBE": 0.94}, {"member": "C in place of Si, with one Si vacancy", "r²SCAN": 0.38, "PBEsol": 0.46, "RPBE": 0.21}, {"member": "Al in place of Si, with one Si vacancy", "r²SCAN": 1.03, "PBEsol": 0.91, "RPBE": 0.9}, {"member": "the Si vacancy", "r²SCAN": 0.5, "PBEsol": 0.35, "RPBE": 0.41}, {"member": "P in place of Si, with one Si vacancy", "r²SCAN": 1.01, "PBEsol": 0.69, "RPBE": 0.85}, {"member": "S in place of Si, with one Si vacancy", "note": "For S in place of Si, with one Si vacancy, at the interface: at its highest point in either direction the two sides have sheared by 0.6 Å, which one defect couldn't do to a wide interface, so that barrier may depend on the cell's width.", "r²SCAN": 1.18, "RPBE": 1.0}, {"member": "Cl in place of Si, with one Si vacancy", "note": "For Cl in place of Si, with one Si vacancy, at the interface: in this narrow cell it can travel through its periodic image, by a closed row of displaced atoms or by leaving a part of itself behind, which is no lone defect's route. Such forms, and the hops whose proposed paths do so, were set aside. ", "r²SCAN": 1.99, "PBEsol": 1.48, "RPBE": 1.75}, {"member": "Cu in place of Si, with one Si vacancy", "r²SCAN": 1.2, "PBEsol": 1.16, "RPBE": 1.08}, {"member": "As in place of Si, with one Si vacancy", "r²SCAN": 0.89, "PBEsol": 0.6, "RPBE": 0.71}, {"member": "the Mo vacancy", "note": "This cell has three times the area of our usual one for this interface, in which a defect can join its own image, so other movers' values in that one aren't strictly comparable.", "r²SCAN": -2.19, "PBEsol": -1.92, "RPBE": -1.94}, {"member": "Sb in place of Si, with one Si vacancy", "r²SCAN": 0.97, "PBEsol": 0.72, "RPBE": 0.82}]}, {"quantity": "activation energy of that mover's dilute flux in the easiest direction less the perfect crystal's, in eV (with the segregation energy counted)"}]}